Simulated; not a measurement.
{"formula": "CmSb3S6", "space_group": "P2_1/m", "property": "magnetic ordering temperature, exchange couplings and magnons", "method": {"name": "r²SCAN+rVV10 fit to collinear orders' energies, with a classical Monte Carlo", "program": "The DFT code and UppASD 6.0.2", "known_error": "Our tests had too few crystals with such spins to give its error."}, "notes": ["The couplings are from the energies of collinear orders, with the relaxed crystal held. 12 runs were made, in cells of up to 40 atoms. The k-meshes have 10 to 20 points.", "The Curie–Weiss temperature is much rougher than an ordering temperature, and can have the wrong sign where couplings compete.", "With the same couplings, quantum spins S would have mean-field and Curie–Weiss temperatures (S + 1)/S times as large as these classical ones.", "The remaining notes are on the crystal's structure and ground state.", "Nearly all the compounds of Cm from which the hull is built are copies of like elements' compounds, so a missing competing phase is likelier than usual.", "Without spin–orbit coupling, a narrow gap in r²SCAN+rVV10 of a compound of Sb, Te, Hg or Tl can be too wide as well as too narrow.", "r²SCAN+rVV10 can choose the wrong magnetic order, or give one to a crystal that really has none."], "caution": "Some of these results are doubtful; see the notes after them.", "values": {"neel_temperature_K": null}, "structure": {"cell": {"a": 11.282, "b": 3.842, "c": 11.576, "beta": 99.22}, "sites": [["Cm", "2e", 0.1846, 0.25, 0.0242], ["Sb", "2e", 0.3364, 0.25, 0.4117], ["Sb", "2e", 0.58, 0.25, 0.1647], ["Sb", "2e", 0.9773, 0.25, 0.7022], ["S", "2e", 0.1194, 0.25, 0.4438], ["S", "2e", 0.2722, 0.25, 0.7916], ["S", "2e", 0.6236, 0.25, 0.4452], ["S", "2e", 0.6212, 0.25, 0.9627], ["S", "2e", 0.7911, 0.25, 0.7861], ["S", "2e", 0.9585, 0.25, 0.114]], "relaxed_in": "r²SCAN+rVV10", "starting_structure": "a guess, made by putting other elements into another crystal's structure, with its cell estimated from like compounds, by learned potentials and a fit to DFT's volumes"}, "ground_state": {"method": "r²SCAN+rVV10", "program": "dft", "energy_above_hull_meV_per_atom": 3, "magnetic_order": "antiferromagnetic"}, "notes_on_the_results": {"notes": ["Because of the f moments of Cm, none of the figures below is given as a value.", "They are fitted to E = −Σ J e·e over pairs of unit vectors, so a positive J favours parallel spins. There are 4 couplings, out to 11.6 Å, which take in those of longer bonds. Of the couplings, 1 is too small to tell from none, and taken as none. The fit has no separate term for 2 bonds within that reach, the shortest at 7.08 Å, so their couplings are either missing or taken in by others. The model lacks a coupling between spins two steps apart along a row of neighbours, at 7.7 Å, which no order in a merely doubled cell can show. The fit misses the energies by 0.01 meV per spin, where those energies span 2.4 meV per spin. The spins are Cm 7.0 μB, by the orders' net moments. Spin–orbit coupling is left out, and the functional describes the f moments of Cm badly, so what follows may be far from the truth.", "The chief couplings in meV, each with the first atom's number of such neighbours and how their spins lie: Cm–Cm −0.12 (2 at 3.84 Å, parallel), −1.11 (2 at 4.54 Å, opposed), −0.10 (2 at 7.48 Å, opposed).", "All of one atom's couplings add up to: Cm +2.19 meV. In such a sum each counts as positive where it favours this order. In the model, parallel spins lie 2.4 meV per spin above this order, with the structure held.", "In the model this order is stable against every small turn, so no spiral, canting or other order lies lower. But the coupling that the model lacks, two steps along a row, can turn such an order into a spiral, and usually lowers the ordering temperature. So a spiral isn't ruled out for the crystal.", "In a classical Monte Carlo (UppASD) it orders at 1.9 K, against 8.5 K in mean field. In one direction its order has next to no stiffness, since its layers or chains are hardly coupled or since couplings cancel, and a lone layer or chain of such spins never quite orders. So the Monte Carlo's figure is only an estimate: the temperature at which the order spreads across the finite sample that was simulated, or across one of its layers. Whether and where the real crystal orders would depend on its anisotropy and on quantum fluctuations, which are left out. The Curie–Weiss temperature is −10 K for these classical spins.", "Magnons, by UppASD's linear spin-wave theory without anisotropy: their band is 0.56 meV wide, and long waves travel at 0.32 km/s in the fastest direction. The long waves' speed in the slowest direction couldn't be settled."]}, "run_times": {"this_property": ["r²SCAN+rVV10 single point, 12 runs (spin-polarised): from 54 s (20 atoms, 20 k-points) to 2.6 min (40 atoms, 10 k-points) on 16 vCPUs (Intel Xeon), summing to 19 min.", "UppASD, classical Heisenberg Monte Carlo temperature scan with the model's ground state and spin waves (2 spins and 6 couplings per cell, supercells of some thousands of spins): 50 s on 16 vCPUs (AMD EPYC).", "Together these used 5.4 vCPU-hours."]}}